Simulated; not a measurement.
{"material": "Fm-3m Ag(110) on Cmcm Al₂TiO₅(010)", "family": "metals on semiconductors and insulators", "design": {"substrate": "Al2TiO5", "film": "Ag", "fit": 1}, "method": "One abrupt interface between two stoichiometric slabs in vacuum, at 0 K, with the film strained to the substrate. Indices are on the axes of each space group's standard setting. Each crystal was relaxed beforehand in r²SCAN+rVV10 in VASP. The learned potential PET-MAD ranked its faces and endings, and with D3 chose the arrangement, and but for magnetic metals and some other magnets set the film's thinning and inner displacements and each slab's far face, which DFT holds as they are. r²SCAN+rVV10 in our DFT code (PAW, 480 eV, dipole correction) relaxed up to 6 Å on each side of the interface, and the same atoms of each slab alone, for up to three pairs of endings. The values are those of the pair with the highest work of separation less the cost of its two cuts, which is the potential's less what the bare slabs gain in DFT. Band edges are those of the unstrained bulk crystals in HSE06, plus any spin–orbit shift from r²SCAN in VASP, lined up by the atoms' potentials in each slab's middle, and followed to the interface along any field there.", "check_against_measurements": {"summary": "The barriers were compared with published measurements on 249 pairs, whatever face was measured and with a pair's two barriers related by its measured gap, and were 0.45 eV off for electrons and 0.53 for holes (root mean square), with the largest misses on wide gaps. Their differences between two substrates under one metal beat predicting none, though for electrons only narrowly without the gaps of over 5 eV, but those between two metals on one substrate didn't: they were 0.44 eV off against 0.38, though 70% of those measured at 0.2 eV or more had the right sign. The works were compared with those of 62 pairs, mostly from liquid drops on ceramics or glass and then raised by 28% (the median by which the solid metals' calculated surface energies exceed their liquids' measured surface tensions), and were 0.76 J/m² too high on average, most of all on nitrides, SiC and diamond, and their differences were worse than predicting none (1.04 against 0.54 J/m²). The dipole is unchecked. Where two metals' barriers were calculated to differ by 0.65 eV or more, the measured difference was typically a third of that, so a ranking of metals is the calculation's, and may not hold in real contacts. The 25 electron barriers that were calculated at 0.6 eV or less, with 1.5 eV or more for holes, were 0.5 eV too low on average. About a fifth of the library was added after this comparison: most of its magnets, ordered alloys and semimetals, every crystal of over 24 atoms, and those with Pr, Nd or a noble gas. Eleven electron barriers with those metals, seven of them Cr's, were then 0.77 eV off, or 0.43 without Cr on BN, which was 2.2 eV too low. Three more were stopped unfinished.", "properties": {"electron barrier": {"bar": "missed, with an error in a change of substrate of 0.63 eV, against a bar of 0.40 and 1.31 for predicting no change", "least_change_taken_as_resolved": "0.65 eV"}, "hole barrier": {"bar": "missed, with an error in a change of substrate of 0.80 eV, against a bar of 0.40 and 1.71 for predicting no change", "least_change_taken_as_resolved": "0.8 eV"}}, "failed": {"a barrier's change between two metals on one substrate": "an error of 0.44 eV, against a bar of 0.40 and 0.38 for predicting no change", "work of separation": "an error in a change of 1.04 J/m², against a bar of 0.45 and 0.54 for predicting no change"}}, "known_limit": "Against measurements of liquid metals on crystals with a gap, this method's works of separation did worse than predicting no change. They are those of ideal, clean faces, and can be many times the measured ones, above all on diamond, SiC and nitrides. Our DFT code often warns that a k-mesh, which is shifted off Γ, lacks the crystal's symmetry. For 107 bulk crystals with that warning, the HSE06 gaps were within 0.1 eV of VASP's. Its effect on the slabs is untested.", "warnings": ["Nothing tests how far the two crystals would react in time, or whether this interface could be grown. Other faces, endings or oxygen contents can give very different values."], "caution": "Some of these results are doubtful; see the notes after them.", "substrate": {"formula": "Al2TiO5", "space_group": "Cmcm", "lattice_lengths_A": [3.59, 9.327, 9.641], "face": "(010)", "cells_in_the_ending": 1, "outer_planes_before_relaxing": "O₂, Al₂ at 0.9 Å, TiO₂ at 1.3 Å, O₂ at 1.9 Å", "on_the_relaxed_bare_face": "each element's outermost atom lies at a depth of 0.0 Å for O, 1.0 Å for Ti and 1.1 Å for Al", "hse06_gap_eV": 4.72, "r2scan_rvv10_gap_without_spin_orbit_coupling_eV": 3.43, "spin_orbit_coupling_included": false, "bare_ionisation_energy_eV": 9.01, "bare_electron_affinity_eV": 4.29}, "film": {"formula": "Ag", "space_group": "Fm-3m", "lattice_lengths_A": [4.083, 4.083, 4.083], "face": "(110)", "cells_in_the_ending": 1, "outer_planes_before_relaxing": "Ag, Ag at 1.4 Å, Ag at 2.9 Å", "note": "The lattice lengths are the unstrained crystal's, and the bare levels the strained film's.", "bare_work_function_eV": 4.26}, "fit": "6 cells of Ag(110) on 2 of Al₂TiO₅(010), with [1-1-1] along [100], in 69.2 Å² and 176 atoms; the film is strained by +1.5% and −3.6% in the plane and +1.6% along its normal", "values": {"electron_barrier_eV": 0.48, "hole_barrier_eV": 4.24, "work_of_separation_J_per_m2": 0.73, "shortest_distance_across_A": 2.26, "interface_dipole_eV": -0.52}, "standard_errors": {"electron_barrier_eV": 0.2, "hole_barrier_eV": 0.2, "interface_dipole_eV": 0.2}, "definitions": {"electron_barrier_eV": "The substrate's conduction edge less the Fermi level.", "hole_barrier_eV": "The Fermi level less the substrate's valence edge.", "work_of_separation_J_per_m2": "The energy to part the interface into two relaxed slabs, with the film still strained.", "shortest_distance_across_A": "The shortest distance between an atom of the substrate and one of the film.", "interface_dipole_eV": "How far joining raises the film's levels against the substrate's, from where a common vacuum level puts them.", "standard_errors": "Rough allowances for tied endings, a field in a slab, charge in r²SCAN's bands or a semimetal's gap on the k-mesh. They aren't statistical, and leave out the method's own error."}, "search": ["the learned potential PET-MAD, with D3's dispersion, relaxed 32 placings, and has a work of separation of 0.96 J/m² for this one", "Al₂TiO₅ ends, before relaxing and in one cell of its face, in O₂, Al₂ at 0.9 Å, TiO₂ at 1.3 Å, O₂ at 1.9 Å"], "other_endings": [], "bonding": "shortest distance across 2.26 Å (Ag–O, the film's atom first); contacts within 1.17 times their covalent radii and 0.7 Å of both atoms' shortest: Ag–O 2.9 per nm² at 2.26–2.34 Å, Ag–Al 1.4 per nm² at 3.04 Å", "structure": {"cell_A": [[7.18, 0.0, 0.0], [0.0, 9.641, 0.0], [0.0, 0.0, 43.2]], "symbols": "O O Al Al Ti O O O O O O Ti Al Al O O O O Al Al Ti O O O O O O Ti Al Al O O O O Al Al Ti O O O O O O Ti Al Al O O O O Al Al Ti O O O O O O Ti Al Al O O O O Al Al Ti O O O O O O Ti Al Al O O O O Al Al Ti O O O O O O Ti Al Al O O O O Al Al Ti O O O O O O Ti Al Al O O O O Al Al Ti O O O O O O Ti Al Al O O Ag Ag Ag Ag Ag Ag Ag Ag Ag Ag Ag Ag Ag Ag Ag Ag Ag Ag Ag Ag Ag Ag Ag Ag Ag Ag Ag Ag Ag Ag Ag Ag Ag Ag Ag Ag Ag Ag Ag Ag Ag Ag Ag Ag Ag Ag Ag Ag", "substrate_atoms": 128, "positions_from_the_learned_potential_A": [[3.59, 3.85, 6.66], [3.59, 0.97, 6.67], [3.59, 9.21, 7.74], [3.59, 5.26, 7.74], [7.18, 2.41, 7.69], [1.79, 5.52, 7.93], [1.79, 8.95, 7.94], [7.18, 7.23, 8.39], [1.79, 2.41, 8.63], [3.59, 4.2, 9.25], [3.59, 0.62, 9.25], [1.79, 7.23, 9.21], [1.79, 0.65, 9.62], [1.79, 4.17, 9.62], [1.79, 5.93, 10.48], [1.79, 8.53, 10.48], [1.79, 3.68, 11.35], [1.79, 1.14, 11.36], [1.8, 9.1, 12.23], [1.8, 5.36, 12.23], [1.8, 2.41, 12.65], [0.0, 5.46, 12.67], [0.0, 9.0, 12.67], [1.8, 7.23, 13.11], [0.0, 2.41, 13.4], [1.8, 4.18, 13.84], [1.8, 0.64, 13.84], [0.0, 7.23, 13.86], [0.0, 0.54, 14.27], [0.0, 4.28, 14.27], [0.0, 5.95, 15.17], [0.0, 8.51, 15.17], [3.59, 3.69, 16.0], [3.59, 1.13, 16.0], [3.59, 9.1, 16.89], [3.59, 5.36, 16.89], [0.0, 2.41, 17.31], [1.8, 5.46, 17.33], [1.8, 9.0, 17.33], [0.0, 7.23, 17.77], [1.8, 2.41, 18.06], [3.59, 4.18, 18.5], [3.59, 0.64, 18.5], [1.8, 7.23, 18.52], [1.8, 0.54, 18.94], [1.8, 4.28, 18.94], [1.8, 5.95, 19.83], [1.8, 8.51, 19.83], [1.8, 3.72, 20.72], [1.79, 1.1, 20.73], [1.8, 9.01, 21.53], [1.8, 5.44, 21.54], [1.81, 2.41, 21.97], [0.0, 5.46, 21.97], [0.0, 9.02, 21.97], [1.79, 7.24, 22.52], [3.6, 2.41, 22.77], [1.8, 4.12, 23.28], [1.79, 0.71, 23.32], [7.18, 7.22, 23.37], [0.0, 0.5, 23.45], [0.01, 4.33, 23.44], [0.03, 5.81, 24.52], [7.16, 8.64, 24.48], [7.18, 3.85, 6.66], [7.18, 0.97, 6.67], [7.18, 9.21, 7.74], [7.18, 5.26, 7.74], [3.59, 2.41, 7.69], [5.38, 5.52, 7.93], [5.38, 8.95, 7.94], [3.59, 7.23, 8.39], [5.38, 2.41, 8.63], [7.18, 4.2, 9.25], [7.18, 0.62, 9.25], [5.38, 7.23, 9.21], [5.38, 0.65, 9.62], [5.38, 4.17, 9.62], [5.38, 5.93, 10.48], [5.38, 8.53, 10.48], [5.38, 3.68, 11.35], [5.38, 1.14, 11.36], [5.39, 9.1, 12.23], [5.39, 5.36, 12.23], [5.39, 2.41, 12.65], [3.59, 5.46, 12.67], [3.59, 9.0, 12.67], [5.39, 7.23, 13.11], [3.59, 2.41, 13.4], [5.39, 4.18, 13.84], [5.39, 0.64, 13.84], [3.59, 7.23, 13.86], [3.59, 0.54, 14.27], [3.59, 4.28, 14.27], [3.59, 5.95, 15.17], [3.59, 8.51, 15.17], [7.18, 3.69, 16.0], [7.18, 1.13, 16.0], [7.18, 9.1, 16.89], [7.18, 5.36, 16.89], [3.59, 2.41, 17.31], [5.39, 5.46, 17.33], [5.39, 9.0, 17.33], [3.59, 7.23, 17.77], [5.39, 2.41, 18.06], [7.18, 4.18, 18.5], [7.18, 0.64, 18.5], [5.39, 7.23, 18.52], [5.39, 0.54, 18.94], [5.39, 4.28, 18.94], [5.38, 5.95, 19.84], [5.38, 8.51, 19.84], [5.38, 3.72, 20.72], [5.38, 1.11, 20.72], [5.38, 9.02, 21.54], [5.38, 5.44, 21.54], [5.38, 2.41, 21.96], [3.59, 5.45, 22.0], [3.59, 9.02, 21.99], [5.39, 7.23, 22.53], [7.18, 2.42, 22.78], [5.38, 4.15, 23.28], [5.39, 0.69, 23.28], [3.58, 7.23, 23.36], [3.59, 0.5, 23.51], [3.59, 4.34, 23.53], [3.53, 5.85, 24.53], [3.59, 8.63, 24.51], [4.02, 5.14, 36.54], [1.63, 5.95, 35.17], [4.03, 5.14, 33.67], [1.63, 5.95, 32.21], [4.02, 5.14, 30.76], [1.65, 5.93, 29.26], [4.03, 5.12, 27.82], [1.67, 5.92, 26.36], [4.02, 0.32, 36.54], [1.63, 1.13, 35.17], [4.03, 0.32, 33.67], [1.63, 1.13, 32.21], [4.01, 0.33, 30.75], [1.61, 1.14, 29.27], [4.01, 0.37, 27.81], [1.65, 1.14, 26.36], [6.41, 6.75, 36.54], [4.02, 7.55, 35.17], [6.42, 6.75, 33.67], [4.02, 7.55, 32.21], [6.43, 6.75, 30.76], [4.04, 7.55, 29.3], [6.45, 6.73, 27.86], [4.07, 7.56, 26.51], [6.41, 1.93, 36.54], [4.02, 2.73, 35.17], [6.42, 1.93, 33.67], [4.02, 2.73, 32.21], [6.41, 1.93, 30.75], [4.01, 2.74, 29.29], [6.4, 1.96, 27.75], [3.98, 2.74, 26.31], [1.63, 8.36, 36.54], [6.42, 9.16, 35.17], [1.63, 8.36, 33.67], [6.41, 9.16, 32.21], [1.63, 8.35, 30.75], [6.4, 9.19, 29.3], [1.65, 8.35, 27.83], [6.42, 9.19, 26.52], [1.63, 3.54, 36.54], [6.42, 4.34, 35.17], [1.63, 3.54, 33.67], [6.41, 4.34, 32.21], [1.62, 3.54, 30.74], [6.42, 4.33, 29.3], [1.62, 3.53, 27.76], [6.37, 4.33, 26.4]], "relaxed_positions_A": [[3.59, 3.85, 6.66], [3.59, 0.97, 6.67], [3.59, 9.21, 7.74], [3.59, 5.26, 7.74], [7.18, 2.41, 7.69], [1.79, 5.52, 7.93], [1.79, 8.95, 7.94], [7.18, 7.23, 8.39], [1.79, 2.41, 8.63], [3.59, 4.2, 9.25], [3.59, 0.62, 9.25], [1.79, 7.23, 9.21], [1.79, 0.65, 9.62], [1.79, 4.17, 9.62], [1.79, 5.93, 10.48], [1.79, 8.53, 10.48], [1.79, 3.68, 11.35], [1.79, 1.14, 11.36], [1.8, 9.1, 12.23], [1.8, 5.36, 12.23], [1.8, 2.41, 12.65], [0.0, 5.46, 12.67], [0.0, 9.0, 12.67], [1.8, 7.23, 13.11], [0.0, 2.41, 13.4], [1.8, 4.18, 13.84], [1.8, 0.64, 13.84], [0.0, 7.23, 13.86], [0.0, 0.54, 14.27], [0.0, 4.28, 14.27], [0.0, 5.95, 15.17], [0.0, 8.51, 15.17], [3.59, 3.69, 16.0], [3.59, 1.13, 16.0], [3.59, 9.1, 16.89], [3.59, 5.36, 16.89], [0.0, 2.41, 17.31], [1.8, 5.46, 17.33], [1.8, 9.0, 17.33], [0.0, 7.23, 17.77], [1.8, 2.41, 18.06], [3.59, 4.18, 18.5], [3.59, 0.64, 18.5], [1.8, 7.23, 18.52], [1.8, 0.54, 18.94], [1.8, 4.28, 18.94], [1.8, 5.95, 19.83], [1.8, 8.51, 19.82], [1.8, 3.7, 20.68], [1.79, 1.12, 20.68], [1.8, 9.04, 21.54], [1.81, 5.41, 21.55], [1.81, 2.41, 21.97], [0.01, 5.42, 21.96], [-0.0, 9.03, 21.95], [1.79, 7.23, 22.5], [3.6, 2.39, 22.74], [1.8, 4.12, 23.23], [1.79, 0.68, 23.23], [7.18, 7.22, 23.36], [0.0, 0.48, 23.46], [0.01, 4.32, 23.48], [0.04, 5.82, 24.5], [7.18, 8.62, 24.47], [7.18, 3.85, 6.66], [7.18, 0.97, 6.67], [7.18, 9.21, 7.74], [7.18, 5.26, 7.74], [3.59, 2.41, 7.69], [5.38, 5.52, 7.93], [5.38, 8.95, 7.94], [3.59, 7.23, 8.39], [5.38, 2.41, 8.63], [7.18, 4.2, 9.25], [7.18, 0.62, 9.25], [5.38, 7.23, 9.21], [5.38, 0.65, 9.62], [5.38, 4.17, 9.62], [5.38, 5.93, 10.48], [5.38, 8.53, 10.48], [5.38, 3.68, 11.35], [5.38, 1.14, 11.36], [5.39, 9.1, 12.23], [5.39, 5.36, 12.23], [5.39, 2.41, 12.65], [3.59, 5.46, 12.67], [3.59, 9.0, 12.67], [5.39, 7.23, 13.11], [3.59, 2.41, 13.4], [5.39, 4.18, 13.84], [5.39, 0.64, 13.84], [3.59, 7.23, 13.86], [3.59, 0.54, 14.27], [3.59, 4.28, 14.27], [3.59, 5.95, 15.17], [3.59, 8.51, 15.17], [7.18, 3.69, 16.0], [7.18, 1.13, 16.0], [7.18, 9.1, 16.89], [7.18, 5.36, 16.89], [3.59, 2.41, 17.31], [5.39, 5.46, 17.33], [5.39, 9.0, 17.33], [3.59, 7.23, 17.77], [5.39, 2.41, 18.06], [7.18, 4.18, 18.5], [7.18, 0.64, 18.5], [5.39, 7.23, 18.52], [5.39, 0.54, 18.94], [5.39, 4.28, 18.94], [5.38, 5.95, 19.83], [5.38, 8.51, 19.83], [5.38, 3.7, 20.68], [5.39, 1.12, 20.68], [5.38, 9.05, 21.55], [5.38, 5.41, 21.56], [5.38, 2.41, 21.97], [3.59, 5.42, 21.99], [3.59, 9.04, 21.97], [5.39, 7.22, 22.51], [7.18, 2.41, 22.77], [5.39, 4.16, 23.22], [5.39, 0.68, 23.24], [3.58, 7.23, 23.35], [3.59, 0.49, 23.53], [3.59, 4.33, 23.57], [3.52, 5.87, 24.52], [3.59, 8.62, 24.5], [4.02, 5.16, 36.54], [1.63, 5.97, 35.17], [4.02, 5.16, 33.67], [1.62, 5.97, 32.22], [4.02, 5.15, 30.75], [1.65, 5.95, 29.25], [4.03, 5.12, 27.81], [1.65, 5.97, 26.39], [4.02, 0.34, 36.54], [1.63, 1.15, 35.17], [4.02, 0.34, 33.67], [1.62, 1.14, 32.22], [4.01, 0.35, 30.75], [1.61, 1.16, 29.28], [4.0, 0.4, 27.81], [1.62, 1.21, 26.35], [6.41, 6.77, 36.54], [4.02, 7.57, 35.17], [6.42, 6.77, 33.67], [4.02, 7.57, 32.22], [6.43, 6.76, 30.76], [4.03, 7.57, 29.31], [6.44, 6.74, 27.85], [4.07, 7.58, 26.54], [6.41, 1.95, 36.54], [4.02, 2.75, 35.17], [6.42, 1.95, 33.67], [4.02, 2.75, 32.22], [6.4, 1.95, 30.74], [4.01, 2.76, 29.29], [6.4, 1.97, 27.78], [3.98, 2.74, 26.24], [1.63, 8.38, 36.54], [6.41, 9.18, 35.17], [1.63, 8.38, 33.67], [6.41, 9.18, 32.22], [1.62, 8.38, 30.74], [6.4, 9.2, 29.3], [1.64, 8.4, 27.83], [6.42, 9.2, 26.52], [1.63, 3.56, 36.54], [6.41, 4.36, 35.17], [1.63, 3.56, 33.67], [6.41, 4.36, 32.22], [1.63, 3.55, 30.73], [6.42, 4.34, 29.3], [1.63, 3.55, 27.77], [6.37, 4.31, 26.4]], "largest_force_eV_per_A": 0.031}, "notes_on_the_results": {"warnings": ["The Fermi level has reached r²SCAN's own conduction band, whose carriers hold it back, so the barriers are less sure. The edges are read just behind the relaxed atoms."]}, "run_times": ["structure search with the learned potential PET-MAD and D3 (176 atoms): 340 s on 16 vCPUs (Intel Xeon).", "r²SCAN+rVV10 potentials and edges of a bulk crystal in our DFT code (16 atoms): 7 s on 16 vCPUs (AMD EPYC).", "HSE06 band edges of a bulk crystal in our DFT code (16 atoms): 11 s on 16 vCPUs (AMD EPYC).", "r²SCAN+rVV10 relaxation of a slab in our DFT code, 3 runs (48 to 176 atoms): 21 to 267 s each on 16 vCPUs (AMD EPYC).", "r²SCAN+rVV10 single point of a slab in our DFT code (176 atoms): 254 s on 60 vCPUs (AMD EPYC).", "r²SCAN+rVV10 single point of a slab in our DFT code, 2 runs (48 to 128 atoms): 102 to 145 s each on 16 vCPUs (Intel Xeon)."]}